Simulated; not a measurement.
{"material": "P-4m2 AlInP₂(100) [zincblende (110)] on Amm2 BaTiO₃(010)", "family": "junctions of semiconductors and insulators", "design": {"substrate": "BaTiO3 Amm2", "film": "AlInP2", "fit": 1}, "method": "One abrupt interface between two stoichiometric slabs in vacuum, at 0 K, with the film strained to the substrate. Indices are on the axes of each space group's standard setting. Each crystal was relaxed beforehand in r²SCAN+rVV10 in VASP. The learned potential PET-MAD ranked its faces and endings, and with D3 chose the arrangement, and but for magnetic metals and some other magnets set the film's thinning and inner displacements and each slab's far face, which DFT holds as they are. r²SCAN+rVV10 in our DFT code (PAW, 480 eV, dipole correction) relaxed up to 6 Å on each side of the interface, and the same atoms of each slab alone, for up to three pairs of endings. The values are those of the pair with the highest work of separation less the cost of its two cuts, which is the potential's less what the bare slabs gain in DFT. Band edges are those of the unstrained bulk crystals in HSE06, plus any spin–orbit shift from r²SCAN in VASP, lined up by the atoms' potentials in each slab's middle, and followed to the interface along any field there.", "check_against_measurements": {"summary": "The valence offsets were compared with published measurements on 103 pairs, whatever face was measured, and the conduction offsets on 40, many of them derived from measured gaps. They were 0.91 and 0.93 eV off (root mean square). Half of the valence offsets were within 0.38 eV, but 19 missed by over 1 eV, and the worst by 3.9 eV. Sorted afterwards, those with a face that is said to be made neutral by a partly filled plane, or with a warning of a field, did no better than predicting no change, and those with a gap of over 6 eV were about 1.2 eV off. The work and the dipole are unchecked. About a fifth of the library was added after this comparison: most of its magnets, ordered alloys and semimetals, every crystal of over 24 atoms, and those with Pr, Nd or a noble gas.", "properties": {"valence offset": {"bar": "missed, with a mean error in a change of 0.92 eV, against a bar of 0.35 and 1.76 for predicting no change", "least_change_taken_as_resolved": "0.95 eV"}, "conduction offset": {"bar": "missed, with a mean error in a change of 0.70 eV, against a bar of 0.35 and 1.42 for predicting no change", "least_change_taken_as_resolved": "0.95 eV"}}}, "warnings": ["Under this face, AlInP₂'s ordered cell has planes with unlike shares of In and Al, where a random alloy's are alike. So its bare levels and the values belong to this ordering and ending, and needn't be the alloy's.", "AlInP₂ is a small ordered cell, which stands for a crystal whose mixed atoms are usually disordered. Its gap and band edges may differ from a random one's by a few tenths of an eV.", "Nothing tests how far the two crystals would react in time, or whether this interface could be grown. Other faces, endings or oxygen contents can give very different values."], "caution": "Some of these results are doubtful; see the notes after them.", "substrate": {"formula": "BaTiO3", "space_group": "Amm2", "lattice_lengths_A": [3.972, 5.668, 5.683], "face": "(010)", "cells_in_the_ending": 1, "outer_planes_before_relaxing": "O, BaTiO at 1.4 Å, O₂ at 2.8 Å (the cut goes through a plane of O₂, and leaves it partly filled, with O)", "on_the_relaxed_bare_face": "each element's outermost atom lies at a depth of 0.0 Å for O, 1.1 Å for Ba and 1.2 Å for Ti", "hse06_gap_eV": 3.52, "r2scan_rvv10_gap_without_spin_orbit_coupling_eV": 2.44, "spin_orbit_coupling_included": true, "bare_ionisation_energy_eV": 6.99, "bare_electron_affinity_eV": 3.48}, "film": {"formula": "AlInP2", "space_group": "P-4m2", "lattice_lengths_A": [4.0, 4.0, 5.688], "face": "(100)", "cells_in_the_ending": 1, "outer_planes_before_relaxing": "AlP, InP at 2.0 Å", "on_the_relaxed_bare_face": "each element's outermost atom lies at a depth of 0.0 Å for P, 0.7 Å for Al and 2.1 Å for In", "note": "The lattice lengths are the unstrained crystal's, and the bare levels the strained film's.", "hse06_gap_eV": 2.19, "r2scan_rvv10_gap_without_spin_orbit_coupling_eV": 1.84, "spin_orbit_coupling_included": true, "bare_ionisation_energy_eV": 5.93, "bare_electron_affinity_eV": 3.74}, "fit": "1 cell of AlInP₂(100) on 1 of BaTiO₃(010), with [010] along [100], in 22.6 Å² and 55 atoms; the film is strained by −0.1% and −0.7% in the plane and +0.3% along its normal", "values": {"valence_offset_eV": 3.35, "conduction_offset_eV": 2.03, "work_of_separation_J_per_m2": 1.66, "shortest_distance_across_A": 1.83, "interface_dipole_eV": 2.29, "alignment": "staggered (type II), with the lower conduction edge in BaTiO₃ and the higher valence edge in AlInP₂"}, "standard_errors": {"valence_offset_eV": 0.2, "conduction_offset_eV": 0.2, "interface_dipole_eV": 0.2}, "definitions": {"valence_offset_eV": "The film's valence edge less the substrate's.", "conduction_offset_eV": "The film's conduction edge less the substrate's.", "work_of_separation_J_per_m2": "The energy to part the interface into two relaxed slabs, with the film still strained.", "shortest_distance_across_A": "The shortest distance between an atom of the substrate and one of the film.", "interface_dipole_eV": "How far joining raises the film's levels against the substrate's, from where a common vacuum level puts them.", "standard_errors": "Rough allowances for tied endings, a field in a slab, charge in r²SCAN's bands or a semimetal's gap on the k-mesh. They aren't statistical, and leave out the method's own error."}, "search": ["the learned potential PET-MAD, with D3's dispersion, relaxed 32 placings of 2 pairs of endings, and has a work of separation of 1.77 J/m² for this one", "BaTiO₃ ends, before relaxing and in one cell of its face, in O, BaTiO at 1.4 Å, O₂ at 2.8 Å (the cut goes through a plane of O₂, and leaves it partly filled, with O)", "AlInP₂ ends, before relaxing and in one cell of its face, in AlP, InP at 2.0 Å", "AlInP₂'s indices are on its ordered cell's axes, and its (100) is the (110) face of its parent zincblende"], "other_endings": ["in the same DFT with AlInP₂ ending in InP, AlP at 2.0 Å, which ranks 0.49 J/m² behind: valence offset +3.06 eV, conduction offset +1.73 eV, dipole +1.84 eV and work of separation 1.17 J/m², with a bare ionisation energy of 5.77 eV for AlInP₂ and In–O nearest across (its joined cell's furthest atom, of Ba, moved 0.27 Å; less sure, for charge in r²SCAN's own bands)"], "bonding": "shortest distance across 1.83 Å (Al–O, the film's atom first); contacts within 1.17 times their covalent radii and 0.7 Å of both atoms' shortest: Al–O 4.4 per nm² at 1.83 Å, P–Ba 4.4 per nm² at 3.15 Å", "structure": {"cell_A": [[3.972, 0.0, 0.0], [0.0, 5.683, 0.0], [0.0, 0.0, 53.76]], "symbols": "O Ba Ti O O O Ba Ti O O O Ba Ti O O O Ba Ti O O O Ba Ti O O O Ba Ti O O O Ba Ti O O In P Al P In P Al P In P Al P In P Al P In P Al P", "substrate_atoms": 35, "positions_from_the_learned_potential_A": [[1.98, 1.42, 7.26], [0.0, 0.01, 8.32], [2.0, 2.63, 8.5], [3.97, 3.01, 8.42], [1.99, 1.51, 9.92], [1.98, 4.43, 9.8], [0.0, 2.85, 11.3], [1.99, 5.6, 11.25], [3.97, 0.06, 11.25], [1.99, 4.35, 12.66], [1.99, 1.51, 12.71], [0.0, 0.01, 14.1], [1.99, 2.78, 14.1], [0.0, 2.92, 14.1], [1.99, 1.51, 15.5], [1.99, 4.35, 15.54], [0.0, 2.85, 16.94], [1.99, 5.62, 16.94], [0.0, 0.08, 16.94], [1.99, 4.35, 18.33], [1.99, 1.51, 18.38], [0.0, 0.01, 19.77], [1.99, 2.78, 19.77], [0.0, 2.92, 19.77], [2.0, 1.52, 21.19], [2.0, 4.36, 21.29], [3.95, 2.89, 22.55], [1.91, 5.66, 22.64], [0.05, 0.1, 22.65], [2.03, 4.5, 24.16], [2.01, 1.54, 24.02], [3.96, 0.18, 25.67], [1.9, 2.85, 25.26], [0.06, 3.02, 25.27], [2.05, 1.82, 26.82], [0.09, 0.22, 45.92], [2.08, 1.55, 46.5], [2.08, 2.66, 44.41], [0.1, 3.96, 44.35], [0.09, 5.49, 42.31], [2.08, 1.38, 42.36], [2.08, 2.63, 40.34], [0.09, 3.93, 40.34], [0.09, 5.47, 38.34], [2.08, 1.35, 38.34], [2.08, 2.63, 36.33], [0.09, 3.93, 36.33], [0.09, 5.47, 34.32], [2.08, 1.35, 34.32], [2.08, 2.65, 32.31], [0.09, 3.94, 32.33], [0.1, 5.47, 30.27], [2.08, 1.34, 30.35], [2.08, 2.71, 28.4], [0.1, 4.0, 28.27]], "relaxed_positions_A": [[1.98, 1.42, 7.26], [0.0, 0.01, 8.32], [2.0, 2.63, 8.5], [3.97, 3.01, 8.42], [1.99, 1.51, 9.92], [1.98, 4.43, 9.8], [0.0, 2.85, 11.3], [1.99, 5.6, 11.25], [3.97, 0.06, 11.25], [1.99, 4.35, 12.66], [1.99, 1.51, 12.71], [0.0, 0.01, 14.1], [1.99, 2.78, 14.1], [0.0, 2.92, 14.1], [1.99, 1.51, 15.5], [1.99, 4.35, 15.54], [0.0, 2.85, 16.94], [1.99, 5.62, 16.94], [0.0, 0.08, 16.94], [1.99, 4.35, 18.33], [1.99, 1.51, 18.38], [0.0, 0.01, 19.77], [1.99, 2.78, 19.77], [0.0, 2.92, 19.77], [1.99, 1.52, 21.17], [1.99, 4.36, 21.26], [3.95, 2.89, 22.56], [1.91, 5.66, 22.64], [0.05, 0.1, 22.62], [2.02, 4.49, 24.14], [2.0, 1.54, 24.0], [3.95, 0.17, 25.68], [1.89, 2.83, 25.27], [0.05, 3.0, 25.23], [2.04, 1.78, 26.79], [0.11, 0.21, 45.91], [2.1, 1.55, 46.5], [2.11, 2.66, 44.4], [0.12, 3.96, 44.35], [0.12, 5.49, 42.31], [2.1, 1.38, 42.36], [2.1, 2.63, 40.34], [0.11, 3.93, 40.34], [0.11, 5.47, 38.33], [2.1, 1.35, 38.33], [2.1, 2.63, 36.33], [0.11, 3.93, 36.33], [0.11, 5.47, 34.32], [2.1, 1.35, 34.32], [2.1, 2.63, 32.31], [0.11, 3.94, 32.31], [0.12, 5.45, 30.27], [2.11, 1.33, 30.32], [2.1, 2.68, 28.38], [0.12, 3.99, 28.22]], "largest_force_eV_per_A": 0.039}, "notes_on_the_results": {"warnings": ["The slab of BaTiO₃ carries a field, by which its levels are put 0.12 eV lower at the interface than in its middle. The values are less sure for that.", "BaTiO₃'s bare levels, and so the dipole, are those of its partly filled plane, and may be far from a real surface's. So may the line-up, where the crystals hardly bond.", "In r²SCAN's narrower gaps the two crystals' bands overlap, so charge that passes between them may make the offsets too small."]}, "run_times": ["structure search with the learned potential PET-MAD and D3 (55 atoms): 204 s on 16 vCPUs (AMD EPYC).", "r²SCAN+rVV10 potentials and edges of a bulk crystal in our DFT code, 2 runs (4 to 5 atoms): 5 to 17 s each on 16 vCPUs (AMD EPYC, Intel Xeon).", "HSE06 band edges of a bulk crystal in our DFT code, 2 runs (4 to 5 atoms): 7 to 19 s each on 16 vCPUs (AMD EPYC, Intel Xeon).", "r²SCAN+rVV10 relaxation of a slab in our DFT code, 5 runs (20 to 55 atoms): 15 to 128 s each on 16 vCPUs (AMD EPYC, Intel Xeon).", "r²SCAN+rVV10 single point of a slab in our DFT code, 5 runs (20 to 55 atoms): 6 to 38 s each on 16 vCPUs (AMD EPYC, Intel Xeon)."]}